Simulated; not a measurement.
{"formula": "LiGeS2", "space_group": "P-1", "property": "Bader charges", "method": {"name": "r²SCAN, with Bader's analysis of the density", "program": "our DFT code", "known_error": "In our tests on over 100 crystals, our DFT code's and VASP's mean charges of an element differed by 0.01 e in the median, and by about 0.3 e at most, in perchlorates, where our DFT code's match a calculation with all the electrons."}, "notes": ["Sites are numbered by element in the order of the structure's list, and are given only where an element's atoms differ by 0.05 e or more.", "A Bader charge is not an oxidation state: in a salt it's usually smaller, and in an alloy it also counts how the atoms share the space.", "Our own script averages the atoms' charges, and gives any maximum of the density on a bond between two like atoms of a non-metal or metalloid to those atoms.", "The remaining notes are on the crystal's structure and ground state.", "The gap in r²SCAN is typically 20 to 30% too narrow, by our tests."], "values": {"mean_charges_e": {"Li": 0.91, "Ge": 1.05, "S": -0.98}, "charges_of_unlike_sites_e": {"S1": -1.12, "S2": -0.86, "S3": -1.12, "S4": -1.11, "S5": -0.85, "S6": -0.82}, "mean_basin_volumes_Å3": {"Li": 4.1, "Ge": 14.4, "S": 32.9}}, "structure": {"cell": {"a": 6.642, "b": 8.523, "c": 10.348, "alpha": 72.71, "beta": 75.08, "gamma": 66.81}, "sites": [["Li", "1a", 0, 0, 0], ["Li", "1f", 0.5, 0, 0.5], ["Li", "2i", 0.007, 0.649, 0.3093], ["Li", "2i", 0.4741, 0.3096, 0.1758], ["Ge", "2i", 0.0441, 0.0186, 0.2964], ["Ge", "2i", 0.0568, 0.7408, 0.5964], ["Ge", "2i", 0.067, 0.6201, 0.946], ["S", "2i", 0.2204, 0.3259, 0.4131], ["S", "2i", 0.2339, 0.1339, 0.0992], ["S", "2i", 0.2357, 0.0185, 0.7447], ["S", "2i", 0.2545, 0.6621, 0.0666], ["S", "2i", 0.2759, 0.5396, 0.7473], ["S", "2i", 0.2906, 0.7698, 0.3955]], "relaxed_in": "r²SCAN", "starting_structure": "a guess, made by putting other elements into another crystal's structure, and relaxing or resizing it with learned potentials"}, "ground_state": {"method": "r²SCAN", "program": "our DFT code", "energy_above_hull_meV_per_atom": 31, "magnetic_order": "none"}, "run_times": {"this_property": ["Our DFT code, r²SCAN single point with Bader charges (24 atoms, 90 k-points): 29 s on 16 vCPUs (Intel Xeon)."]}}